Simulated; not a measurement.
{"formula": "GeAs2O7", "space_group": "P-1", "property": "Bader charges", "method": {"name": "r²SCAN, with Bader's analysis of the density", "program": "our DFT code", "known_error": "In our tests on over 100 crystals, our DFT code's and VASP's mean charges of an element differed by 0.01 e in the median, and by about 0.3 e at most, in perchlorates, where our DFT code's match a calculation with all the electrons."}, "notes": ["A Bader charge is not an oxidation state: in a salt it's usually smaller, and in an alloy it also counts how the atoms share the space.", "Our own script averages the atoms' charges, and gives any maximum of the density on a bond between two like atoms of a non-metal or metalloid to those atoms.", "The remaining notes are on the crystal's structure and ground state.", "The gap in r²SCAN is typically 20 to 30% too narrow, by our tests."], "values": {"mean_charges_e": {"Ge": 2.66, "As": 2.89, "O": -1.21}, "mean_basin_volumes_Å3": {"Ge": 5.8, "As": 7.6, "O": 14.8}}, "structure": {"cell": {"a": 4.831, "b": 7.012, "c": 7.926, "alpha": 90.84, "beta": 92.68, "gamma": 104.26}, "sites": [["Ge", "1a", 0, 0, 0], ["Ge", "1h", 0.5, 0.5, 0.5], ["As", "2i", 0.0267, 0.6346, 0.2589], ["As", "2i", 0.3987, 0.7642, 0.8084], ["O", "2i", 0.1426, 0.8384, 0.1498], ["O", "2i", 0.1501, 0.3387, 0.5699], ["O", "2i", 0.1949, 0.5398, 0.8786], ["O", "2i", 0.2091, 0.9326, 0.822], ["O", "2i", 0.311, 0.2088, 0.0619], ["O", "2i", 0.3205, 0.5535, 0.2997], ["O", "2i", 0.4425, 0.7309, 0.6022]], "relaxed_in": "r²SCAN", "starting_structure": "a guess, made by putting other elements into another crystal's structure, and relaxing or resizing it with learned potentials"}, "ground_state": {"method": "r²SCAN", "program": "our DFT code", "energy_above_hull_meV_per_atom": 0, "magnetic_order": "none"}, "notes_on_the_results": {"notes": ["The basins leave out 4% of the cell, where the density is under 0.001 electrons per bohr³."]}, "run_times": {"this_property": ["Our DFT code, r²SCAN single point with Bader charges (20 atoms, 160 k-points): 17 s on 16 vCPUs (AMD EPYC)."]}}